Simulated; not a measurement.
{"material": "P6/mmm SrPd₅(0001) on R-3m NaLuS₂(10-14)", "family": "metals on semiconductors and insulators", "design": {"substrate": "NaLuS2", "film": "SrPd5", "fit": 1}, "method": "One abrupt interface between two stoichiometric slabs in vacuum, at 0 K, with the film strained to the substrate. Indices are on the axes of each space group's standard setting. Each crystal was relaxed beforehand in r²SCAN+rVV10 in VASP. The learned potential PET-MAD ranked its faces and endings, and with D3 chose the arrangement, and but for magnetic metals and some other magnets set the film's thinning and inner displacements and each slab's far face, which DFT holds as they are. r²SCAN+rVV10 in our DFT code (PAW, 480 eV, dipole correction) relaxed up to 6 Å on each side of the interface, and the same atoms of each slab alone, for up to three pairs of endings. The values are those of the pair with the highest work of separation less the cost of its two cuts, which is the potential's less what the bare slabs gain in DFT. Band edges are those of the unstrained bulk crystals in HSE06, plus any spin–orbit shift from r²SCAN in VASP, lined up by the atoms' potentials in each slab's middle, and followed to the interface along any field there.", "check_against_measurements": {"summary": "The barriers were compared with published measurements on 249 pairs, whatever face was measured and with a pair's two barriers related by its measured gap, and were 0.45 eV off for electrons and 0.53 for holes (root mean square), with the largest misses on wide gaps. Their differences between two substrates under one metal beat predicting none, though for electrons only narrowly without the gaps of over 5 eV, but those between two metals on one substrate didn't: they were 0.44 eV off against 0.38, though 70% of those measured at 0.2 eV or more had the right sign. The works were compared with those of 62 pairs, mostly from liquid drops on ceramics or glass and then raised by 28% (the median by which the solid metals' calculated surface energies exceed their liquids' measured surface tensions), and were 0.76 J/m² too high on average, most of all on nitrides, SiC and diamond, and their differences were worse than predicting none (1.04 against 0.54 J/m²). The dipole is unchecked. Where two metals' barriers were calculated to differ by 0.65 eV or more, the measured difference was typically a third of that, so a ranking of metals is the calculation's, and may not hold in real contacts. The 25 electron barriers that were calculated at 0.6 eV or less, with 1.5 eV or more for holes, were 0.5 eV too low on average. About a fifth of the library was added after this comparison: most of its magnets, ordered alloys and semimetals, every crystal of over 24 atoms, and those with Pr, Nd or a noble gas. Eleven electron barriers with those metals, seven of them Cr's, were then 0.77 eV off, or 0.43 without Cr on BN, which was 2.2 eV too low. Three more were stopped unfinished.", "properties": {"electron barrier": {"bar": "missed, with an error in a change of substrate of 0.63 eV, against a bar of 0.40 and 1.31 for predicting no change", "least_change_taken_as_resolved": "0.65 eV"}, "hole barrier": {"bar": "missed, with an error in a change of substrate of 0.80 eV, against a bar of 0.40 and 1.71 for predicting no change", "least_change_taken_as_resolved": "0.8 eV"}}, "failed": {"a barrier's change between two metals on one substrate": "an error of 0.44 eV, against a bar of 0.40 and 0.38 for predicting no change", "work of separation": "an error in a change of 1.04 J/m², against a bar of 0.45 and 0.54 for predicting no change"}}, "known_limit": "Against measurements of liquid metals on crystals with a gap, this method's works of separation did worse than predicting no change. They are those of ideal, clean faces, and can be many times the measured ones, above all on diamond, SiC and nitrides. Where our DFT code holds a lanthanide's 4f shell in the core, it uses pslibrary's PAW files with an added f projector. That projector was set by agreement with VASP, so a repeat in VASP isn't wholly independent.", "warnings": ["The 4f electrons of Lu are held in the core, as for a trivalent atom, by pslibrary's PAW files with an added f projector that was set by agreement with VASP.", "Nothing tests how far the two crystals would react in time, or whether this interface could be grown. Other faces, endings or oxygen contents can give very different values."], "substrate": {"formula": "NaLuS2", "space_group": "R-3m", "lattice_lengths_A": [3.865, 3.865, 19.616], "face": "(10-14)", "cells_in_the_ending": 1, "outer_planes_before_relaxing": "NaLuS₂, NaLuS₂ at 2.9 Å", "on_the_relaxed_bare_face": "each element's outermost atom lies at a depth of 0.0 Å for S, 0.1 Å for Na and 0.3 Å for Lu", "hse06_gap_eV": 3.25, "r2scan_rvv10_gap_without_spin_orbit_coupling_eV": 2.73, "spin_orbit_coupling_included": true, "bare_ionisation_energy_eV": 5.74, "bare_electron_affinity_eV": 2.49}, "film": {"formula": "SrPd5", "space_group": "P6/mmm", "lattice_lengths_A": [5.387, 5.387, 4.39], "face": "(0001)", "cells_in_the_ending": 1, "outer_planes_before_relaxing": "Pd₃, SrPd₂ at 2.2 Å", "on_the_relaxed_bare_face": "each element's outermost atom lies at a depth of 0.0 Å for Pd and 2.0 Å for Sr", "note": "The lattice lengths are the unstrained crystal's, and the bare levels the strained film's.", "bare_work_function_eV": 5.07}, "fit": "6 cells of SrPd₅(0001) on 5 of NaLuS₂(10-14), with [11-20] along [04-4-1], in 153.0 Å² and 248 atoms; the film is strained by +3.0% and −1.5% in the plane and −0.4% along its normal", "values": {"electron_barrier_eV": 1.31, "hole_barrier_eV": 1.93, "work_of_separation_J_per_m2": 1.57, "shortest_distance_across_A": 2.32, "interface_dipole_eV": 1.26}, "standard_errors": {}, "definitions": {"electron_barrier_eV": "The substrate's conduction edge less the Fermi level.", "hole_barrier_eV": "The Fermi level less the substrate's valence edge.", "work_of_separation_J_per_m2": "The energy to part the interface into two relaxed slabs, with the film still strained.", "shortest_distance_across_A": "The shortest distance between an atom of the substrate and one of the film.", "interface_dipole_eV": "How far joining raises the film's levels against the substrate's, from where a common vacuum level puts them."}, "search": ["the learned potential PET-MAD, with D3's dispersion, relaxed 32 placings of 2 pairs of endings, and has a work of separation of 1.74 J/m² for this one", "NaLuS₂ ends, before relaxing and in one cell of its face, in NaLuS₂, NaLuS₂ at 2.9 Å", "SrPd₅ ends, before relaxing and in one cell of its face, in Pd₃, SrPd₂ at 2.2 Å"], "other_endings": ["in the same DFT with SrPd₅ ending in SrPd₂, Pd₃ at 2.2 Å, which ranks 0.12 J/m² behind: electron barrier 0.73 eV, hole barrier 2.52 eV, dipole +0.67 eV and work of separation 1.47 J/m², with a bare work function of 3.90 eV for SrPd₅ and Pd–S nearest across (its joined cell's furthest atom, of Sr, moved 0.77 Å)"], "bonding": "shortest distance across 2.32 Å (Pd–S, the film's atom first); contacts within 1.17 times their covalent radii and 0.7 Å of both atoms' shortest: Pd–S 9.2 per nm² at 2.32–2.58 Å, Pd–Lu 7.2 per nm² at 2.65–3.21 Å, Pd–Na 5.2 per nm² at 2.79–3.17 Å", "structure": {"cell_A": [[-7.73, 7.917, 0.0], [-11.594, -7.917, 0.0], [0.0, 0.0, 43.2]], "symbols": "S Na Lu S S Na Lu S S Na Lu S S Na Lu S S Na Lu S S Na Lu S S Na Lu S S Na Lu S S Na Lu S S Na Lu S S Na Lu S S Na Lu S S Na Lu S S Na Lu S S Na Lu S S Na Lu S S Na Lu S S Na Lu S S Na Lu S S Na Lu S S Na Lu S S Na Lu S S Na Lu S S Na Lu S S Na Lu S S Na Lu S S Na Lu S S Na Lu S S Na Lu S S Na Lu S S Na Lu S S Na Lu S S Na Lu S S Na Lu S S Na Lu S Sr Pd Pd Pd Pd Pd Sr Pd Pd Pd Pd Pd Sr Pd Pd Pd Pd Pd Sr Pd Pd Pd Pd Pd Sr Pd Pd Pd Pd Pd Sr Pd Pd Pd Pd Pd Sr Pd Pd Pd Pd Pd Sr Pd Pd Pd Pd Pd Sr Pd Pd Pd Pd Pd Sr Pd Pd Pd Pd Pd Sr Pd Pd Pd Pd Pd Sr Pd Pd Pd Pd Pd Sr Pd Pd Pd Pd Pd Sr Pd Pd Pd Pd Pd Sr Pd Pd Pd Pd Pd Sr Pd Pd Pd Pd Pd Sr Pd Pd Pd Pd Pd Sr Pd Pd Pd Pd Pd", "substrate_atoms": 140, "positions_from_the_learned_potential_A": [[-5.79, -1.28, 6.65], [-11.59, 4.53, 6.77], [-11.59, 0.44, 6.98], [-13.52, 2.33, 6.88], [-11.59, 0.58, 9.55], [-5.8, -1.54, 9.53], [-13.53, 2.47, 9.55], [-11.59, 4.3, 9.65], [-13.53, 2.48, 12.25], [-11.59, 0.37, 12.33], [-11.59, 4.33, 12.33], [-5.8, -1.74, 12.42], [-11.59, 4.36, 15.01], [-13.53, 2.26, 15.1], [-5.8, -1.7, 15.1], [-11.59, 0.15, 15.19], [-5.8, -1.67, 17.77], [-11.59, 4.14, 17.86], [-11.59, 0.18, 17.86], [-13.53, 2.03, 17.95], [-11.63, 0.24, 20.53], [-5.81, -1.9, 20.55], [-13.55, 2.12, 20.63], [-11.58, 3.94, 20.7], [-13.61, 2.18, 23.31], [-15.44, -0.04, 23.22], [-7.8, -3.79, 23.35], [-5.79, -2.04, 23.3], [-1.93, -1.28, 6.65], [-7.73, 4.53, 6.77], [-7.73, 0.44, 6.98], [-9.66, 2.33, 6.88], [-7.73, 0.58, 9.55], [-9.66, 6.38, 9.53], [-9.66, 2.47, 9.55], [-7.73, 4.3, 9.65], [-9.66, 2.48, 12.25], [-7.73, 0.37, 12.33], [-7.73, 4.33, 12.33], [-9.66, 6.18, 12.42], [-7.73, 4.36, 15.01], [-9.66, 2.26, 15.1], [-9.66, 6.21, 15.1], [-7.73, 0.15, 15.19], [-9.66, 6.25, 17.77], [-7.73, 4.14, 17.86], [-7.73, 0.18, 17.86], [-9.66, 2.03, 17.95], [-7.73, 0.21, 20.51], [-9.62, 5.99, 20.65], [-9.68, 2.07, 20.62], [-7.69, 3.89, 20.78], [-9.7, 2.05, 23.25], [-11.78, 0.09, 23.3], [-11.63, 3.99, 23.38], [-9.57, 5.78, 23.62], [-17.39, -1.28, 6.65], [-15.46, -3.39, 6.77], [-3.86, 0.44, 6.98], [-5.79, 2.33, 6.88], [-3.86, 0.58, 9.55], [-17.39, -1.54, 9.53], [-5.8, 2.47, 9.55], [-15.46, -3.62, 9.65], [-5.8, 2.48, 12.25], [-3.86, 0.37, 12.33], [-15.46, -3.59, 12.33], [-17.39, -1.74, 12.42], [-15.46, -3.55, 15.01], [-5.8, 2.26, 15.1], [-17.39, -1.7, 15.1], [-3.86, 0.15, 15.19], [-17.39, -1.67, 17.77], [-15.46, -3.77, 17.86], [-3.86, 0.18, 17.86], [-5.8, 2.03, 17.95], [-3.84, 0.18, 20.54], [-17.37, -1.94, 20.64], [-5.78, 2.03, 20.66], [-3.85, 3.87, 20.77], [-5.76, 1.96, 23.42], [-7.78, -0.04, 23.19], [-7.7, 3.82, 23.45], [-5.74, 5.72, 23.57], [-13.52, -1.28, 6.65], [-11.59, -3.39, 6.77], [-11.59, -7.48, 6.98], [-13.52, -5.59, 6.88], [-11.59, -7.34, 9.55], [-13.53, -1.54, 9.53], [-13.53, -5.45, 9.55], [-11.59, -3.62, 9.65], [-13.53, -5.44, 12.25], [-11.59, -7.55, 12.33], [-11.59, -3.59, 12.33], [-13.53, -1.74, 12.42], [-11.59, -3.55, 15.01], [-13.53, -5.66, 15.1], [-13.53, -1.7, 15.1], [-11.59, -7.77, 15.19], [-13.53, -1.67, 17.77], [-11.59, -3.77, 17.86], [-11.59, -7.73, 17.86], [-13.53, -5.88, 17.95], [-11.57, -7.73, 20.55], [-13.53, -1.91, 20.57], [-13.5, -5.89, 20.66], [-11.62, -4.01, 20.69], [-13.46, -5.91, 23.41], [-3.8, -0.17, 23.29], [-15.37, -4.03, 23.45], [-13.53, -2.13, 23.31], [-9.66, -1.28, 6.65], [-7.73, -3.39, 6.77], [-15.46, 0.44, 6.98], [-9.66, -5.59, 6.88], [-15.46, 0.58, 9.55], [-9.66, -1.54, 9.53], [-9.66, -5.45, 9.55], [-7.73, -3.62, 9.65], [-9.66, -5.44, 12.25], [-15.46, 0.37, 12.33], [-7.73, -3.59, 12.33], [-9.66, -1.74, 12.42], [-7.73, -3.55, 15.01], [-9.66, -5.66, 15.1], [-9.66, -1.7, 15.1], [-15.46, 0.15, 15.19], [-9.66, -1.67, 17.77], [-7.73, -3.77, 17.86], [-15.46, 0.18, 17.86], [-9.66, -5.88, 17.95], [-15.46, 0.22, 20.51], [-9.72, -1.86, 20.63], [-9.66, -5.83, 20.61], [-7.76, -3.95, 20.68], [-9.62, -5.79, 23.22], [-19.11, -0.07, 23.35], [-11.57, -3.92, 23.39], [-9.74, -2.01, 23.5], [-3.7, -1.58, 36.23], [-5.84, -3.82, 36.55], [-10.57, 3.32, 36.55], [-10.14, 1.72, 34.36], [-14.65, 3.04, 34.34], [-12.07, 3.7, 34.35], [-3.7, -1.58, 32.1], [-5.84, -3.77, 32.19], [-10.57, 3.25, 32.19], [-10.13, 1.72, 30.06], [-14.65, 3.04, 30.04], [-12.07, 3.71, 29.94], [-3.64, -1.65, 27.86], [-6.1, -3.68, 27.84], [-10.3, 3.14, 27.86], [-10.0, 1.68, 25.56], [-14.48, 2.84, 25.55], [-12.04, 3.59, 25.98], [-8.85, -2.89, 36.23], [-10.99, -5.14, 36.55], [-15.72, 2.0, 36.55], [-15.29, 0.4, 34.36], [-12.07, -6.2, 34.34], [-9.49, -5.54, 34.35], [-8.85, -2.9, 32.1], [-11.0, -5.09, 32.19], [-15.72, 1.93, 32.19], [-15.31, 0.4, 29.95], [-12.08, -6.2, 30.03], [-9.5, -5.53, 30.05], [-8.97, -2.79, 27.92], [-10.91, -5.39, 27.83], [-15.81, 2.19, 27.82], [-15.26, 0.37, 25.95], [-12.12, -6.09, 25.52], [-9.46, -5.58, 25.53], [-14.0, -4.21, 36.23], [-4.55, 1.45, 36.55], [-1.55, 0.68, 36.55], [-8.85, 7.0, 34.36], [-5.63, 0.4, 34.34], [-3.05, 1.06, 34.35], [-14.0, -4.22, 32.1], [-4.56, 1.51, 32.19], [-1.55, 0.61, 32.19], [-8.84, 7.01, 29.98], [-5.61, 0.41, 30.02], [-3.05, 1.05, 30.0], [-13.96, -4.25, 27.86], [-4.51, 1.43, 27.78], [-1.56, 0.67, 27.79], [-1.47, -0.8, 25.63], [-5.7, 0.46, 25.53], [-3.14, 1.48, 25.54], [-7.56, 2.38, 36.23], [-9.71, 0.13, 36.55], [-6.71, -0.64, 36.55], [-6.27, -2.24, 34.36], [-10.78, -0.92, 34.34], [-8.21, -0.26, 34.35], [-7.56, 2.38, 32.1], [-9.71, 0.19, 32.19], [-6.7, -0.7, 32.19], [-6.27, -2.23, 30.05], [-10.78, -0.91, 30.04], [-8.2, -0.25, 29.94], [-7.48, 2.29, 27.88], [-9.91, 0.28, 27.82], [-6.47, -0.77, 27.83], [-6.18, -2.27, 25.58], [-10.61, -1.12, 25.57], [-8.17, -0.37, 25.9], [-12.72, 1.06, 36.23], [-14.86, -1.19, 36.55], [-11.86, -1.96, 36.55], [-11.43, -3.56, 34.36], [-15.93, -2.24, 34.34], [-13.36, -1.58, 34.35], [-12.72, 1.06, 32.1], [-14.86, -1.13, 32.19], [-11.86, -2.02, 32.19], [-11.44, -3.56, 29.93], [-15.94, -2.25, 30.03], [-13.36, -1.58, 30.07], [-12.82, 1.17, 27.93], [-14.78, -1.34, 27.85], [-11.96, -1.72, 27.85], [-11.41, -3.58, 26.02], [-15.96, -2.16, 25.59], [-13.34, -1.67, 25.58], [-17.87, -0.26, 36.23], [-8.42, 5.41, 36.55], [-5.42, 4.64, 36.55], [-4.99, 3.04, 34.36], [-9.49, 4.36, 34.34], [-6.92, 5.02, 34.35], [-17.87, -0.26, 32.1], [-8.42, 5.47, 32.19], [-5.41, 4.57, 32.19], [-4.97, 3.03, 29.98], [-9.49, 4.37, 30.04], [-6.92, 5.0, 30.01], [-17.82, -0.31, 27.89], [-8.42, 5.44, 27.84], [-5.41, 4.59, 27.82], [-5.37, 3.14, 25.62], [-9.55, 4.38, 25.62], [-7.02, 5.39, 25.65]], "relaxed_positions_A": [[-5.79, -1.28, 6.65], [-11.59, 4.53, 6.77], [-11.59, 0.44, 6.98], [-13.52, 2.33, 6.88], [-11.59, 0.58, 9.55], [-5.8, -1.54, 9.53], [-13.53, 2.47, 9.55], [-11.59, 4.3, 9.65], [-13.53, 2.48, 12.25], [-11.59, 0.37, 12.33], [-11.59, 4.33, 12.33], [-5.8, -1.74, 12.42], [-11.59, 4.36, 15.01], [-13.53, 2.26, 15.1], [-5.8, -1.7, 15.1], [-11.59, 0.15, 15.19], [-5.8, -1.67, 17.77], [-11.59, 4.14, 17.86], [-11.59, 0.18, 17.86], [-13.53, 2.03, 17.95], [-11.63, 0.25, 20.52], [-5.81, -1.9, 20.55], [-13.55, 2.12, 20.63], [-11.59, 3.93, 20.72], [-13.6, 2.19, 23.3], [-15.45, -0.03, 23.24], [-7.79, -3.8, 23.38], [-5.8, -2.05, 23.3], [-1.93, -1.28, 6.65], [-7.73, 4.53, 6.77], [-7.73, 0.44, 6.98], [-9.66, 2.33, 6.88], [-7.73, 0.58, 9.55], [-9.66, 6.38, 9.53], [-9.66, 2.47, 9.55], [-7.73, 4.3, 9.65], [-9.66, 2.48, 12.25], [-7.73, 0.37, 12.33], [-7.73, 4.33, 12.33], [-9.66, 6.18, 12.42], [-7.73, 4.36, 15.01], [-9.66, 2.26, 15.1], [-9.66, 6.21, 15.1], [-7.73, 0.15, 15.19], [-9.66, 6.25, 17.77], [-7.73, 4.14, 17.86], [-7.73, 0.18, 17.86], [-9.66, 2.03, 17.95], [-7.74, 0.22, 20.5], [-9.61, 5.99, 20.65], [-9.68, 2.08, 20.62], [-7.7, 3.88, 20.79], [-9.71, 2.07, 23.26], [-11.79, 0.08, 23.33], [-11.62, 4.01, 23.41], [-9.56, 5.77, 23.6], [-17.39, -1.28, 6.65], [-15.46, -3.39, 6.77], [-3.86, 0.44, 6.98], [-5.79, 2.33, 6.88], [-3.86, 0.58, 9.55], [-17.39, -1.54, 9.53], [-5.8, 2.47, 9.55], [-15.46, -3.62, 9.65], [-5.8, 2.48, 12.25], [-3.86, 0.37, 12.33], [-15.46, -3.59, 12.33], [-17.39, -1.74, 12.42], [-15.46, -3.55, 15.01], [-5.8, 2.26, 15.1], [-17.39, -1.7, 15.1], [-3.86, 0.15, 15.19], [-17.39, -1.67, 17.77], [-15.46, -3.77, 17.86], [-3.86, 0.18, 17.86], [-5.8, 2.03, 17.95], [-3.84, 0.19, 20.53], [-17.36, -1.94, 20.64], [-5.78, 2.03, 20.66], [-3.85, 3.85, 20.79], [-5.77, 1.93, 23.4], [-7.8, -0.04, 23.21], [-7.69, 3.82, 23.48], [-5.74, 5.7, 23.55], [-13.52, -1.28, 6.65], [-11.59, -3.39, 6.77], [-11.59, -7.48, 6.98], [-13.52, -5.59, 6.88], [-11.59, -7.34, 9.55], [-13.53, -1.54, 9.53], [-13.53, -5.45, 9.55], [-11.59, -3.62, 9.65], [-13.53, -5.44, 12.25], [-11.59, -7.55, 12.33], [-11.59, -3.59, 12.33], [-13.53, -1.74, 12.42], [-11.59, -3.55, 15.01], [-13.53, -5.66, 15.1], [-13.53, -1.7, 15.1], [-11.59, -7.77, 15.19], [-13.53, -1.67, 17.77], [-11.59, -3.77, 17.86], [-11.59, -7.73, 17.86], [-13.53, -5.88, 17.95], [-11.57, -7.72, 20.53], [-13.54, -1.9, 20.57], [-13.51, -5.89, 20.65], [-11.62, -4.02, 20.72], [-13.46, -5.93, 23.39], [-3.78, -0.18, 23.29], [-15.39, -4.06, 23.47], [-13.56, -2.16, 23.33], [-9.66, -1.28, 6.65], [-7.73, -3.39, 6.77], [-15.46, 0.44, 6.98], [-9.66, -5.59, 6.88], [-15.46, 0.58, 9.55], [-9.66, -1.54, 9.53], [-9.66, -5.45, 9.55], [-7.73, -3.62, 9.65], [-9.66, -5.44, 12.25], [-15.46, 0.37, 12.33], [-7.73, -3.59, 12.33], [-9.66, -1.74, 12.42], [-7.73, -3.55, 15.01], [-9.66, -5.66, 15.1], [-9.66, -1.7, 15.1], [-15.46, 0.15, 15.19], [-9.66, -1.67, 17.77], [-7.73, -3.77, 17.86], [-15.46, 0.18, 17.86], [-9.66, -5.88, 17.95], [-15.46, 0.23, 20.51], [-9.72, -1.86, 20.63], [-9.66, -5.82, 20.6], [-7.76, -3.96, 20.7], [-9.63, -5.78, 23.23], [-19.12, -0.09, 23.35], [-11.59, -3.93, 23.41], [-9.75, -2.02, 23.49], [-3.7, -1.58, 36.25], [-5.84, -3.83, 36.57], [-10.57, 3.31, 36.57], [-10.14, 1.72, 34.39], [-14.64, 3.04, 34.37], [-12.07, 3.69, 34.37], [-3.7, -1.58, 32.13], [-5.84, -3.78, 32.21], [-10.57, 3.25, 32.21], [-10.14, 1.71, 30.09], [-14.65, 3.04, 30.07], [-12.07, 3.7, 29.95], [-3.62, -1.67, 27.83], [-6.11, -3.68, 27.85], [-10.28, 3.12, 27.88], [-9.97, 1.65, 25.56], [-14.47, 2.84, 25.54], [-12.02, 3.57, 25.99], [-8.85, -2.9, 36.25], [-10.99, -5.15, 36.57], [-15.72, 1.99, 36.57], [-15.29, 0.4, 34.39], [-12.07, -6.2, 34.37], [-9.49, -5.54, 34.37], [-8.85, -2.9, 32.13], [-10.99, -5.09, 32.21], [-15.72, 1.93, 32.21], [-15.3, 0.4, 29.95], [-12.08, -6.21, 30.05], [-9.5, -5.53, 30.07], [-8.95, -2.8, 27.9], [-10.89, -5.41, 27.85], [-15.82, 2.2, 27.84], [-15.23, 0.35, 26.0], [-12.12, -6.12, 25.54], [-9.45, -5.6, 25.55], [-14.0, -4.22, 36.25], [-4.55, 1.45, 36.57], [-1.55, 0.67, 36.57], [-8.85, 6.99, 34.39], [-5.63, 0.4, 34.37], [-3.05, 1.06, 34.37], [-14.0, -4.22, 32.13], [-4.55, 1.5, 32.21], [-1.55, 0.61, 32.21], [-8.84, 7.0, 30.01], [-5.61, 0.4, 30.05], [-3.04, 1.05, 30.02], [-13.95, -4.27, 27.83], [-4.5, 1.38, 27.79], [-1.54, 0.66, 27.81], [-1.46, -0.81, 25.63], [-5.68, 0.47, 25.53], [-3.15, 1.51, 25.53], [-7.56, 2.38, 36.25], [-9.7, 0.13, 36.57], [-6.7, -0.65, 36.57], [-6.27, -2.24, 34.39], [-10.78, -0.92, 34.37], [-8.2, -0.26, 34.37], [-7.56, 2.37, 32.13], [-9.71, 0.18, 32.21], [-6.7, -0.71, 32.21], [-6.26, -2.24, 30.07], [-10.77, -0.92, 30.07], [-8.19, -0.26, 29.95], [-7.46, 2.28, 27.87], [-9.93, 0.28, 27.84], [-6.44, -0.79, 27.86], [-6.14, -2.29, 25.58], [-10.57, -1.15, 25.57], [-8.14, -0.38, 25.97], [-12.71, 1.06, 36.25], [-14.86, -1.19, 36.57], [-11.86, -1.97, 36.57], [-11.42, -3.56, 34.39], [-15.93, -2.24, 34.37], [-13.36, -1.58, 34.37], [-12.71, 1.06, 32.13], [-14.86, -1.14, 32.21], [-11.85, -2.03, 32.21], [-11.43, -3.56, 29.94], [-15.94, -2.26, 30.06], [-13.36, -1.58, 30.09], [-12.82, 1.16, 27.92], [-14.76, -1.38, 27.87], [-11.95, -1.72, 27.86], [-11.38, -3.61, 26.03], [-15.96, -2.19, 25.59], [-13.32, -1.7, 25.59], [-17.87, -0.26, 36.25], [-8.42, 5.41, 36.57], [-5.41, 4.63, 36.57], [-4.98, 3.04, 34.39], [-9.49, 4.36, 34.37], [-6.91, 5.01, 34.37], [-17.87, -0.26, 32.13], [-8.42, 5.46, 32.21], [-5.41, 4.57, 32.21], [-4.97, 3.02, 30.0], [-9.48, 4.36, 30.06], [-6.91, 5.0, 30.02], [-17.81, -0.32, 27.85], [-8.42, 5.41, 27.85], [-5.38, 4.59, 27.83], [-5.38, 3.15, 25.61], [-9.53, 4.36, 25.62], [-7.02, 5.38, 25.64]], "largest_force_eV_per_A": 0.016}, "run_times": ["structure search with the learned potential PET-MAD and D3 (248 atoms): 368 s on 16 vCPUs (AMD EPYC).", "r²SCAN+rVV10 potentials and edges of a bulk crystal in our DFT code (4 atoms): 4 s on 16 vCPUs (AMD EPYC).", "HSE06 band edges of a bulk crystal in our DFT code (4 atoms): 17 s on 16 vCPUs (AMD EPYC).", "r²SCAN+rVV10 relaxation of a slab in our DFT code, 2 runs (248 atoms): 3,676 to 5,202 s each on 60 vCPUs (Intel Xeon).", "r²SCAN+rVV10 single point of a slab in our DFT code, 2 runs (248 atoms): 3,028 to 3,451 s each on 60 vCPUs (Intel Xeon).", "r²SCAN+rVV10 relaxation of a slab in our DFT code (140 atoms): 635 s on 16 vCPUs (Intel Xeon).", "r²SCAN+rVV10 single point of a slab in our DFT code (140 atoms): 794 s on 16 vCPUs (Intel Xeon).", "r²SCAN+rVV10 relaxation of a slab in our DFT code, 2 runs (108 atoms): 193 to 347 s each on 16 vCPUs (Intel Xeon).", "r²SCAN+rVV10 single point of a slab in our DFT code, 2 runs (108 atoms): 242 to 444 s each on 16 vCPUs (Intel Xeon)."]}